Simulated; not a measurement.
{"series": "Diffusion of Cl in place of Si, with one Si vacancy, along grain boundaries of TiSi2 (C54)", "what_changes": "the boundary", "about": "These values are gathered from the members' own records, and the series may have further members that aren't given here. A pair of members is compared in the methods that have both. The methods disagree on it if two put it in opposite orders, each by more than any stated margin, and it's otherwise too close to tell if one is within that margin. Signs are counted likewise. A percentage is null where the mean size is within the margin. Agreement between methods doesn't show that they're right.", "quantities": [{"quantity": "migration barrier in the easiest direction, in eV", "methods_and_checks": ["r²SCAN forms and saddles in the DFT code, from a learned potential's search, with the other methods as single points on those structures, scaled to their own lattices. They're at 0 K, with one defect in a small periodic cell. Each migration barrier counts from the lowest state in its own cell, so a boundary that binds the mover can have a higher one than the crystal and still carry more. A migration barrier leaves out the cost of forming the defect. Antisites weren't sought beside a guest, while one of the host's own defects stands for any small group that was found with that atom less or more. Too few measurements could be compared to pass or fail our migration barriers in conducting compounds. The mean error of r²SCAN was 1.56 eV for 3 loosely measured activation energies of guests in films of TiN (205% of their size, with all of ours too high). Such measurements disagree widely, and a film may have open gaps between its grains."], "members": [{"member": "(011) twin boundary", "r²SCAN": 2.22, "PBEsol": 2.02, "RPBE": 2.01}, {"member": "(101) twin boundary", "r²SCAN": 2.48, "PBEsol": 2.4, "RPBE": 2.25}, {"member": "(131) twin boundary", "r²SCAN": 2.01, "PBEsol": 1.88, "RPBE": 1.8}, {"member": "(113) twin boundary", "note": "For Cl in place of Si, with one Si vacancy, at the boundary: in this narrow cell it can travel through its periodic image, by a closed row of displaced atoms or by leaving a part of itself behind, which is no lone defect's route. Such forms, and the hops whose proposed paths do so, were set aside. ", "r²SCAN": 1.36, "PBEsol": 1.34, "RPBE": 1.26}], "agreement": {"margin": 0.05, "all methods": {"on_each_member's_sign": {"agree": 4, "disagree": 0}, "on_each_pair's_order": {"agree": 6, "disagree": 0}}, "PBEsol against r²SCAN": {"on_each_member's_sign": {"agree": 4, "disagree": 0}, "on_each_pair's_order": {"agree": 6, "disagree": 0}, "mean_difference": -0.108, "mean_absolute_difference_as_percent_of_the_mean_size": 5.3, "mean_absolute_difference_in_changes_between_members_as_percent_of_their_mean_size": 16.5}, "RPBE against r²SCAN": {"on_each_member's_sign": {"agree": 4, "disagree": 0}, "on_each_pair's_order": {"agree": 6, "disagree": 0}, "mean_difference": -0.188, "mean_absolute_difference_as_percent_of_the_mean_size": 9.3, "mean_absolute_difference_in_changes_between_members_as_percent_of_their_mean_size": 10.9}}}, {"quantity": "segregation energy of the lowest state, in eV (negative where it's bound)", "methods_and_checks": ["r²SCAN forms and saddles in the DFT code, from a learned potential's search, with the other methods as single points on those structures, scaled to their own lattices. They're at 0 K, with one defect in a small periodic cell. Each migration barrier counts from the lowest state in its own cell, so a boundary that binds the mover can have a higher one than the crystal and still carry more. A migration barrier leaves out the cost of forming the defect. Antisites weren't sought beside a guest, while one of the host's own defects stands for any small group that was found with that atom less or more. Too few measurements could be compared to pass or fail our migration barriers in conducting compounds. The mean error of r²SCAN was 1.56 eV for 3 loosely measured activation energies of guests in films of TiN (205% of their size, with all of ours too high). Such measurements disagree widely, and a film may have open gaps between its grains. "], "members": [{"member": "(011) twin boundary", "r²SCAN": -1.1, "PBEsol": -1.01, "RPBE": -1.07}, {"member": "(101) twin boundary", "r²SCAN": -1.44, "PBEsol": -1.34, "RPBE": -1.31}, {"member": "(131) twin boundary", "r²SCAN": -1.52, "PBEsol": -1.39, "RPBE": -1.33}, {"member": "(113) twin boundary", "note": "For Cl in place of Si, with one Si vacancy, at the boundary: in this narrow cell it can travel through its periodic image, by a closed row of displaced atoms or by leaving a part of itself behind, which is no lone defect's route. Such forms, and the hops whose proposed paths do so, were set aside. ", "r²SCAN": -2.29, "PBEsol": -2.28, "RPBE": -2.17}], "agreement": {"margin": 0.05, "all methods": {"on_each_member's_sign": {"agree": 4, "disagree": 0}, "on_each_pair's_order": {"agree": 5, "disagree": 0, "too_close_to_tell": 1}}, "PBEsol against r²SCAN": {"on_each_member's_sign": {"agree": 4, "disagree": 0}, "on_each_pair's_order": {"agree": 5, "disagree": 0, "too_close_to_tell": 1}, "mean_difference": 0.0825, "mean_absolute_difference_as_percent_of_the_mean_size": 5.2, "mean_absolute_difference_in_changes_between_members_as_percent_of_their_mean_size": 10.1}, "RPBE against r²SCAN": {"on_each_member's_sign": {"agree": 4, "disagree": 0}, "on_each_pair's_order": {"agree": 5, "disagree": 0, "too_close_to_tell": 1}, "mean_difference": 0.117, "mean_absolute_difference_as_percent_of_the_mean_size": 7.4, "mean_absolute_difference_in_changes_between_members_as_percent_of_their_mean_size": 13.4}}}, {"quantity": "migration barrier in the easiest direction less the perfect crystal's, in eV", "methods_and_checks": ["r²SCAN forms and saddles in the DFT code, from a learned potential's search, with the other methods as single points on those structures, scaled to their own lattices. They're at 0 K, with one defect in a small periodic cell. Each migration barrier counts from the lowest state in its own cell, so a boundary that binds the mover can have a higher one than the crystal and still carry more. A migration barrier leaves out the cost of forming the defect. Antisites weren't sought beside a guest, while one of the host's own defects stands for any small group that was found with that atom less or more. Too few measurements could be compared to pass or fail our migration barriers in conducting compounds. The mean error of r²SCAN was 1.56 eV for 3 loosely measured activation energies of guests in films of TiN (205% of their size, with all of ours too high). Such measurements disagree widely, and a film may have open gaps between its grains."], "members": [{"member": "(011) twin boundary", "r²SCAN": 1.06, "PBEsol": 0.83, "RPBE": 0.88}, {"member": "(101) twin boundary", "r²SCAN": 1.32, "PBEsol": 1.2, "RPBE": 1.13}, {"member": "(131) twin boundary", "r²SCAN": 0.85, "PBEsol": 0.69, "RPBE": 0.67}, {"member": "(113) twin boundary", "note": "For Cl in place of Si, with one Si vacancy, at the boundary: in this narrow cell it can travel through its periodic image, by a closed row of displaced atoms or by leaving a part of itself behind, which is no lone defect's route. Such forms, and the hops whose proposed paths do so, were set aside. ", "r²SCAN": 0.2, "PBEsol": 0.15, "RPBE": 0.13}], "agreement": {"margin": 0.05, "all methods": {"on_each_member's_sign": {"agree": 4, "disagree": 0}, "on_each_pair's_order": {"agree": 6, "disagree": 0}}, "PBEsol against r²SCAN": {"on_each_member's_sign": {"agree": 4, "disagree": 0}, "on_each_pair's_order": {"agree": 6, "disagree": 0}, "mean_difference": -0.14, "mean_absolute_difference_as_percent_of_the_mean_size": 16.3, "mean_absolute_difference_in_changes_between_members_as_percent_of_their_mean_size": 16.2}, "RPBE against r²SCAN": {"on_each_member's_sign": {"agree": 4, "disagree": 0}, "on_each_pair's_order": {"agree": 6, "disagree": 0}, "mean_difference": -0.155, "mean_absolute_difference_as_percent_of_the_mean_size": 18.1, "mean_absolute_difference_in_changes_between_members_as_percent_of_their_mean_size": 10.1}}}, {"quantity": "activation energy of that mover's dilute flux in the easiest direction less the perfect crystal's, in eV (with the segregation energy counted)", "methods_and_checks": ["r²SCAN forms and saddles in the DFT code, from a learned potential's search, with the other methods as single points on those structures, scaled to their own lattices. They're at 0 K, with one defect in a small periodic cell. Each migration barrier counts from the lowest state in its own cell, so a boundary that binds the mover can have a higher one than the crystal and still carry more. A migration barrier leaves out the cost of forming the defect. Antisites weren't sought beside a guest, while one of the host's own defects stands for any small group that was found with that atom less or more. Too few measurements could be compared to pass or fail our migration barriers in conducting compounds. The mean error of r²SCAN was 1.56 eV for 3 loosely measured activation energies of guests in films of TiN (205% of their size, with all of ours too high). Such measurements disagree widely, and a film may have open gaps between its grains. "], "members": [{"member": "(011) twin boundary", "r²SCAN": -0.04, "PBEsol": -0.18, "RPBE": -0.19}, {"member": "(101) twin boundary", "r²SCAN": -0.12, "PBEsol": -0.13, "RPBE": -0.18}, {"member": "(131) twin boundary", "r²SCAN": -0.66, "PBEsol": -0.7, "RPBE": -0.66}, {"member": "(113) twin boundary", "note": "For Cl in place of Si, with one Si vacancy, at the boundary: in this narrow cell it can travel through its periodic image, by a closed row of displaced atoms or by leaving a part of itself behind, which is no lone defect's route. Such forms, and the hops whose proposed paths do so, were set aside. ", "r²SCAN": -2.09, "PBEsol": -2.13, "RPBE": -2.04}], "agreement": {"margin": 0.05, "all methods": {"on_each_member's_sign": {"agree": 3, "disagree": 0, "too_close_to_tell": 1}, "on_each_pair's_order": {"agree": 5, "disagree": 0, "too_close_to_tell": 1}}, "PBEsol against r²SCAN": {"on_each_member's_sign": {"agree": 3, "disagree": 0, "too_close_to_tell": 1}, "on_each_pair's_order": {"agree": 5, "disagree": 0, "too_close_to_tell": 1}, "mean_difference": -0.0575, "mean_absolute_difference_as_percent_of_the_mean_size": 7.9, "mean_absolute_difference_in_changes_between_members_as_percent_of_their_mean_size": 5.8}, "RPBE against r²SCAN": {"on_each_member's_sign": {"agree": 3, "disagree": 0, "too_close_to_tell": 1}, "on_each_pair's_order": {"agree": 5, "disagree": 0, "too_close_to_tell": 1}, "mean_difference": -0.04, "mean_absolute_difference_as_percent_of_the_mean_size": 8.9, "mean_absolute_difference_in_changes_between_members_as_percent_of_their_mean_size": 9.9}}}]}